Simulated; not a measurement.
{"reaction": "MoH2Cp2 + HCOOH → MoH2(HCOO)Cp + CpH", "what": "Protolysis in the gas: the HCOO of HCOOH takes the place of Cp on Mo, and that leaves with its H.", "abbreviations": {"CpH": "cyclopentadiene, C5H6", "Cp": "cyclopentadienyl, C5H5", "HCOO": "formate"}, "about": "One reaction of two uncharged molecules in the gas. The first is a precursor for atomic layer or chemical vapour deposition, a fragment of one or the product of its earlier exchanges, and the other a co-reactant, etchant, by-product or radical that it may meet. Such reactions run where doses overlap, and are only analogues of those on a surface. The reaction was listed by rule, so the same pair may react faster in another way, and its molecules may never have been made. Each is taken as a monomer, though some, such as BH3 and many of Al's, dimerise. Formulas show which atoms are joined, and no multiple bonds.", "method": {"program": "PySCF 2.15.1, in Gaussian basis sets with density fitting. Elements beyond Kr have scalar-relativistic core potentials, and lighter ones no relativity.", "search": "The learned potential OrbMol-v2 searched each molecule's shapes, conformers and spins. It sought the path from random guesses with the bonds half made, and by drawing the free molecules together, and followed each saddle down on both sides. Isomers of one complex are taken to interconvert freely.", "structures": "The lowest few forms of each molecule and the lowest path's saddles were relaxed in ωB97X-D3(BJ), in def2-TZVP with def2-SVP on C and H. So were that path's intermediates, and the reactants' complex and the deepest one where the potential binds them by over 34 kJ/mol, in one whole spin. That functional also gave the harmonic vibrations (by finite differences), the dipoles, the Mayer bond orders and the Hirshfeld charges, whose free atoms are spherical, spin-restricted Hartree–Fock ones.", "energies": "Single points on those structures in def2-TZVPD, with no counterpoise correction. ωB97M-V is the main method, and each molecule has the spin that is lowest in it. Open shells are unrestricted, and so is a singlet saddle, pair's complex or molecule with a partly filled d shell, where ωB97X-D3(BJ) finds that lower. Those states were tested for stability only in that functional, from which the others start. The d⁰ molecules of Cr, Ru and Os were tested too, unless a doubt says otherwise, but are taken as open shells only where all four functionals prefer that by 8 kJ/mol or more, since exact exchange favours it. Other singlet molecules are restricted and untested. r²SCAN has no exact exchange, and usually puts barriers too low. Spin–orbit coupling is left out, but for the levels of free O, OH and halogen atoms, which are from separate first-order PBE0 runs in our DFT code.", "thermal_terms": "Ideal gases at 1 bar, of rigid rotors with unscaled harmonic vibrations, each in one conformer. The entropy of modes under about 100 cm⁻¹ is damped by Grimme's formula. All the methods share these terms.", "rates": "Transition-state theory from the free reactants over each saddle, with Eckart's tunnelling. That is in series with their meeting, as hard spheres 5 Å across, and with the products' parting, by detailed balance with such a meeting (or for a single product, with its falling apart at kT/h). They're forward rates, in the limit of high pressure, with any complex in a steady state. An error of 10 kJ/mol changes one eightfold at 300 °C. The shared entropies' error can be tenfold too, and isn't in the spread."}, "known_errors": ["Against measurements on small molecules, ωB97M-V missed three of our five marks. Its reaction enthalpies are off by 7 kJ/mol on average (8%) in 27 cases with no transition metal, which passed, and by 20 (24%) in 14 with one, which missed. Its 16 rates of abstraction are off threefold on average, which passed. Its 12 other rates are off twentyfold, and their changes between like cases by 106%, which missed. The worst are its only two of transition metals: Ti(NMe2)4 with NH3 is ten million times too slow, for no known reason, and Fe(CO)4 with H2, which changes spin, 20,000 times too fast. Its 20 activation energies are off by 7 kJ/mol (42%), which missed. In that order CCSD(T), which lacks that Ti case, is off by 6%, 16%, elevenfold, eightfold and 21%. Four more cases have no calculated rate. Nearly all the rates are of silanes and germanes, and none is of Mo, W, Ru, Rh or Ir, nor of an exchange between centres, a silylation, an addition to an oxo or a transfer of O.", "In 47 random cases with a rate, most of them small, a separate search from other random starts gave one over ten times higher in 1 (2%), by 300,000 times, and over ten times lower in 2.", "DFT refines only the potential's lowest saddle for a stage, unless that fails. "], "molecules": {"MoH2Cp2": {"spin": "singlet", "reacting_bonds": ["Mo–C 2.22 Å, order 0.54; summed over that group's 5 donor atoms, 2.41"], "charges_e": ["Mo +0.35"], "dipole_D": 1.38, "symmetry_number": 2}, "HCOOH": {"spin": "singlet", "reacting_bonds": ["H–O 0.97 Å, order 0.95"], "dipole_D": 1.52, "symmetry_number": 1}, "MoH2(HCOO)Cp": {"spin": "triplet", "other_spins_over_it_kJ_mol": {"singlet": {"ωB97M-V": 0.2, "PW6B95-D3(BJ)": -10.5, "PBE0-D3(BJ)": -0.3, "r²SCAN-D4": 0.8}}, "reacting_bonds": ["Mo–O 2.17 Å, order 0.46; summed over that group's 2 donor atoms, 0.93"], "charges_e": ["Mo +0.48"], "dipole_D": 3.0, "symmetry_number": 1}, "CpH": {"spin": "singlet", "reacting_bonds": ["H–C 1.11 Å, order 0.92"], "dipole_D": 0.49, "symmetry_number": 2}}, "reaction_enthalpy_at_298_K_kJ_mol": {"ωB97M-V": 143.2, "PW6B95-D3(BJ)": 163.0, "PBE0-D3(BJ)": 155.5, "r²SCAN-D4": 135.0, "range": "28.0 kJ/mol, 19% of their mean size", "signs": "agree"}, "of_which_zero_point_kJ_mol": -12.9, "reaction_entropy_at_298_K_J_mol_K": 49.4, "ωB97M-V_reaction_free_energy_at_1_bar_kJ_mol": {"100 °C": 125.1, "200 °C": 120.4, "300 °C": 115.7, "400 °C": 111.1}, "paths": [{"whole_spin": "singlet", "tries": 184, "path": "The lowest found. A lower one may exist.", "stages": [{"imaginary_mode_cm-1": "239i", "enthalpy_over_the_free_reactants_at_298_K_kJ_mol": {"ωB97M-V": 143.8, "PW6B95-D3(BJ)": 133.6, "PBE0-D3(BJ)": 133.2, "r²SCAN-D4": 117.9, "range": "25.9 kJ/mol, 20% of their mean size", "signs": "agree"}, "of_which_zero_point_kJ_mol": 1.6, "entropy_at_298_K_J_mol_K": -166.9, "parting": ["Mo–C 2.21 Å, order 0.70; summed over that group's 5 donor atoms, 2.48", "H–O 1.98 Å, order 0.00"], "forming": ["Mo–O 2.97 Å, order 0.16", "H–C 1.13 Å, order 0.86"], "charge_on_the_first_reactants_atoms_e": 0.53, "structure_Å": "Mo 0.00 0.00 0.00; C -0.95 -1.69 1.20; H -1.73 -1.55 1.94; C 0.45 -1.68 1.45; H 0.92 -1.50 2.41; C 1.12 -1.97 0.22; H 2.19 -1.97 0.02; C 0.12 -2.20 -0.77; H 0.32 -2.37 -1.83; C -1.15 -2.00 -0.18; H -2.11 -2.09 -0.69; C 1.92 1.08 -0.02; H 2.83 0.53 -0.28; C 1.40 1.28 1.27; H 1.83 0.92 2.20; C 0.18 2.01 1.16; H -0.46 2.30 2.00; C -0.08 2.24 -0.20; H -0.95 2.78 -0.58; C 1.12 1.88 -1.03; H 1.65 2.70 -1.54; H -1.39 0.33 -0.89; H -1.24 0.40 0.99; O 3.52 -1.08 -1.53; C 2.76 -0.89 -2.50; H 3.20 -1.03 -3.52; O 1.54 -0.56 -2.47; H 0.84 1.19 -1.87"}], "lowest_complexes_found": [{"what": "the reactants' complex", "enthalpy_over_the_free_reactants_at_298_K_kJ_mol": {"ωB97M-V": -39.2, "PW6B95-D3(BJ)": -37.3, "PBE0-D3(BJ)": -40.8, "r²SCAN-D4": -39.4, "range": "3.5 kJ/mol, 9% of their mean size", "signs": "agree"}, "entropy_at_298_K_J_mol_K": -151.0, "parting": ["Mo–C 2.23 Å, order 0.55; summed over that group's 5 donor atoms, 2.46", "H–O 0.99 Å, order 0.89"], "forming": ["Mo–O 3.66 Å, order 0.00", "H–C 2.73 Å, order 0.00"], "charge_on_the_first_reactants_atoms_e": 0.08}]}, {"whole_spin": "triplet", "tries": 208, "path": "The lowest found. A lower one may exist.", "stages": [{"saddle_between": "the reactants' complex and the products' complex, by descents on the potential, whose saddle is like this one", "imaginary_mode_cm-1": "1446i", "enthalpy_over_the_free_reactants_at_298_K_kJ_mol": {"ωB97M-V": 193.4, "PW6B95-D3(BJ)": 207.8, "PBE0-D3(BJ)": 182.9, "r²SCAN-D4": 156.7, "range": "51.1 kJ/mol, 28% of their mean size", "signs": "agree"}, "of_which_zero_point_kJ_mol": -19.6, "entropy_at_298_K_J_mol_K": -133.4, "parting": ["Mo–C 2.37 Å, order 0.47; summed over that group's 5 donor atoms, 0.89", "H–O 1.22 Å, order 0.47"], "forming": ["Mo–O 2.14 Å, order 0.34", "H–C 1.41 Å, order 0.44"], "charge_on_the_first_reactants_atoms_e": 0.07, "spin_on_them": 1.89, "structure_Å": "Mo 0.00 0.00 0.00; C -0.12 -1.62 1.66; H -0.63 -1.46 2.61; C 1.27 -1.41 1.41; H 1.99 -1.01 2.12; C 1.54 -1.79 0.07; H 2.51 -1.72 -0.44; C 0.32 -2.24 -0.51; H 0.18 -2.56 -1.54; C -0.70 -2.14 0.47; H -1.75 -2.42 0.34; C 2.39 1.99 -0.22; H 3.36 1.48 -0.24; C 1.36 1.78 0.78; H 1.51 1.36 1.77; C 0.26 2.60 0.43; H -0.61 2.80 1.06; C 0.57 3.28 -0.80; H 0.12 4.25 -1.05; C 1.94 2.91 -1.13; H 2.48 3.25 -2.02; H -1.63 0.25 -0.39; H -1.01 0.53 1.21; O 0.26 0.26 -2.10; C -0.26 0.99 -2.98; H -0.37 0.55 -4.00; O -0.65 2.18 -2.83; H -0.16 2.63 -1.82"}]}], "rates": {"whole_spin": "singlet", "°C": [100, 200, 300, 400], "log10_rate_constant_cm3_per_molecule_and_s": {"ωB97M-V": [-35.3, -30.9, -28.0, -25.9], "PW6B95-D3(BJ)": [-33.9, -29.8, -27.1, -25.2], "PBE0-D3(BJ)": [-33.8, -29.7, -27.0, -25.1], "r²SCAN-D4": [-31.7, -28.0, -25.6, -23.9], "range": [3.6, 2.9, 2.4, 2.0]}, "ωB97M-V_log10_chance_per_collision": [-25.8, -21.5, -18.6, -16.6], "ωB97M-V_limited_at_300_°C_by": "a saddle", "ωB97M-V_tunnelling_factor_at_the_highest_saddle": [1.0, 1.0, 1.0, 1.0]}, "doubts": ["Some of these results are doubtful; see the notes after them."], "notes_on_the_results": {"doubts": ["MoH2(HCOO)Cp is lower as a singlet in PW6B95-D3(BJ) (11 kJ/mol), but every method's values are for the triplet.", "The rate is the singlet path's, which the products in their lowest spins can reach only by a change of spin. That crossing wasn't calculated, and can make it far slower, unless they can first form in that spin at little cost."]}, "run_times": ["search over shapes, conformers and spins, with the learned potential OrbMol-v2, 4 runs (5 to 23 atoms): 20 to 169 s each on 4 vCPUs (AMD EPYC, Intel Xeon).", "ωB97X-D3(BJ) relaxations and vibrations, and single points in four functionals, in PySCF, 2 runs (17 to 23 atoms): 2,501 to 3,393 s each on 8 vCPUs (AMD EPYC).", "ωB97X-D3(BJ) relaxations and vibrations, and single points in four functionals, in PySCF, 2 runs (5 to 11 atoms): 63 to 154 s each on 4 vCPUs (AMD EPYC).", "search for a reaction's path, with the learned potential OrbMol-v2, 4 runs (28 atoms): 1,362 to 2,928 s each on 16 vCPUs (AMD EPYC, Intel Xeon).", "ωB97X-D3(BJ) saddle search and vibrations, and single points in four functionals, in PySCF, 2 runs (28 atoms): 3,841 to 4,931 s each on 16 vCPUs (AMD EPYC, Intel Xeon).", "ωB97X-D3(BJ) relaxation of a complex, its vibrations, and single points in four functionals, in PySCF (28 atoms): 3,423 s on 16 vCPUs (AMD EPYC)."]}